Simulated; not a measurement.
{"material": "I-42m Cu₂CdGeTe₄(001) on F-43m HfPdSn(100)", "family": "junctions of semiconductors and insulators", "design": {"substrate": "HfPdSn", "film": "Cu2CdGeTe4", "fit": 1}, "method": "One abrupt interface between two stoichiometric slabs in vacuum, at 0 K, with the film strained to the substrate. Indices are on the axes of each space group's standard setting. Each crystal was relaxed beforehand in r²SCAN+rVV10 in VASP. The learned potential PET-MAD ranked its faces and endings, and with D3 chose the arrangement, and but for magnetic metals and some other magnets set the film's thinning and inner displacements and each slab's far face, which DFT holds as they are. r²SCAN+rVV10 in our DFT code (PAW, 480 eV, dipole correction) relaxed up to 6 Å on each side of the interface, and the same atoms of each slab alone, for up to three pairs of endings. The values are those of the pair with the highest work of separation less the cost of its two cuts, which is the potential's less what the bare slabs gain in DFT. Band edges are those of the unstrained bulk crystals in HSE06, plus any spin–orbit shift from r²SCAN in VASP, lined up by the atoms' potentials in each slab's middle, and followed to the interface along any field there.", "check_against_measurements": {"summary": "The valence offsets were compared with published measurements on 103 pairs, whatever face was measured, and the conduction offsets on 40, many of them derived from measured gaps. They were 0.91 and 0.93 eV off (root mean square). Half of the valence offsets were within 0.38 eV, but 19 missed by over 1 eV, and the worst by 3.9 eV. Sorted afterwards, those with a face that is said to be made neutral by a partly filled plane, or with a warning of a field, did no better than predicting no change, and those with a gap of over 6 eV were about 1.2 eV off. The work and the dipole are unchecked. About a fifth of the library was added after this comparison: most of its magnets, ordered alloys and semimetals, every crystal of over 24 atoms, and those with Pr, Nd or a noble gas.", "properties": {"valence offset": {"bar": "missed, with a mean error in a change of 0.92 eV, against a bar of 0.35 and 1.76 for predicting no change", "least_change_taken_as_resolved": "0.95 eV"}, "conduction offset": {"bar": "missed, with a mean error in a change of 0.70 eV, against a bar of 0.35 and 1.42 for predicting no change", "least_change_taken_as_resolved": "0.95 eV"}}}, "warnings": ["Spin–orbit coupling may close or invert Cu₂CdGeTe₄'s gap, which these edges don't allow for, so they may be out by a few tenths of an eV.", "Nothing tests how far the two crystals would react in time, or whether this interface could be grown. Other faces, endings or oxygen contents can give very different values."], "caution": "Some of these results are doubtful; see the notes after them.", "substrate": {"formula": "HfPdSn", "space_group": "F-43m", "lattice_lengths_A": [6.301, 6.301, 6.301], "face": "(100)", "cells_in_the_ending": 2, "outer_planes_before_relaxing": "Pd, Hf₂Sn₂ at 1.6 Å", "on_the_relaxed_bare_face": "each element's outermost atom lies at a depth of 0.0 Å for Pd, 1.2 Å for Sn and 1.4 Å for Hf", "hse06_gap_eV": 0.58, "r2scan_rvv10_gap_without_spin_orbit_coupling_eV": 0.48, "spin_orbit_coupling_included": true, "bare_ionisation_energy_eV": 4.41, "bare_electron_affinity_eV": 3.83}, "film": {"formula": "Cu2CdGeTe4", "space_group": "I-42m", "lattice_lengths_A": [6.153, 6.153, 11.938], "face": "(001)", "cells_in_the_ending": 1, "outer_planes_before_relaxing": "Cu, Te₂ at 1.3 Å, CdGe at 3.0 Å (the cut goes through a plane of Cu₂, and leaves it partly filled, with Cu)", "on_the_relaxed_bare_face": "each element's outermost atom lies at a depth of 0.0 Å for Cu, 0.0 Å for Te, 1.6 Å for Cd and 1.7 Å for Ge", "note": "The lattice lengths are the unstrained crystal's, and the bare levels the strained film's.", "hse06_gap_eV": 0.53, "r2scan_rvv10_gap_without_spin_orbit_coupling_eV": 0.16, "spin_orbit_coupling_included": true, "bare_ionisation_energy_eV": 4.88, "bare_electron_affinity_eV": 4.36}, "fit": "1 cell of Cu₂CdGeTe₄(001) on 2 of HfPdSn(100), with [100] along [001], in 39.7 Å² and 74 atoms; the film is strained by +2.4% and +2.4% in the plane and −3.3% along its normal", "values": {"valence_offset_eV": -0.08, "conduction_offset_eV": -0.14, "work_of_separation_J_per_m2": 2.09, "shortest_distance_across_A": 2.66, "interface_dipole_eV": 0.39, "alignment": "between types I and II, as the two valence edges are nearly level"}, "standard_errors": {}, "definitions": {"valence_offset_eV": "The film's valence edge less the substrate's.", "conduction_offset_eV": "The film's conduction edge less the substrate's.", "work_of_separation_J_per_m2": "The energy to part the interface into two relaxed slabs, with the film still strained.", "shortest_distance_across_A": "The shortest distance between an atom of the substrate and one of the film.", "interface_dipole_eV": "How far joining raises the film's levels against the substrate's, from where a common vacuum level puts them."}, "search": ["the learned potential PET-MAD, with D3's dispersion, relaxed 32 placings, and has a work of separation of 2.17 J/m² for this one", "HfPdSn(100) is made neutral by a partly filled outer plane, and ends, before relaxing and in 2 cells of its face, in Pd, Hf₂Sn₂ at 1.6 Å", "Cu₂CdGeTe₄ ends, before relaxing and in one cell of its face, in Cu, Te₂ at 1.3 Å, CdGe at 3.0 Å (the cut goes through a plane of Cu₂, and leaves it partly filled, with Cu)"], "other_endings": [], "bonding": "shortest distance across 2.66 Å (Cu–Sn, the film's atom first); contacts within 1.17 times their covalent radii and 0.7 Å of both atoms' shortest: Cu–Sn 5.0 per nm² at 2.66 Å, Cu–Hf 5.0 per nm² at 2.69–2.70 Å, Te–Pd 5.0 per nm² at 2.74 Å, Te–Hf 5.0 per nm² at 2.97 Å", "structure": {"cell_A": [[4.456, 4.456, 0.0], [-4.456, 4.456, 0.0], [0.0, 0.0, 57.6]], "symbols": "Pd Hf Sn Hf Sn Pd Pd Hf Sn Hf Sn Pd Pd Hf Sn Hf Sn Pd Pd Hf Sn Hf Sn Pd Pd Hf Sn Hf Sn Pd Pd Hf Sn Hf Sn Pd Pd Hf Sn Hf Sn Pd Cu Te Te Cd Ge Te Te Cu Cu Te Te Cd Ge Te Te Cu Cu Te Te Cd Ge Te Te Cu Cu Te Te Cd Ge Te Te Cu", "substrate_atoms": 42, "positions_from_the_learned_potential_A": [[-2.22, 4.45, 6.94], [4.44, 4.46, 8.31], [2.23, 6.5, 8.08], [0.01, 4.46, 8.31], [2.23, 2.4, 8.08], [0.0, 6.68, 9.83], [0.0, 2.23, 9.83], [2.23, 2.23, 11.37], [-0.0, 4.46, 11.39], [2.23, 6.68, 11.37], [-4.45, 4.46, 11.39], [-2.23, 4.46, 12.95], [2.23, 4.46, 12.95], [0.0, 0.0, 14.52], [-2.23, 2.23, 14.52], [0.0, 4.46, 14.52], [2.23, 2.23, 14.52], [0.0, 6.68, 16.1], [0.0, 2.23, 16.1], [2.23, 2.23, 17.67], [-0.0, 4.46, 17.67], [2.23, 6.68, 17.67], [4.46, 4.46, 17.67], [-2.23, 4.46, 19.25], [2.23, 4.46, 19.25], [0.0, 0.0, 20.82], [-2.23, 2.23, 20.82], [0.0, 4.46, 20.82], [2.23, 2.23, 20.82], [-0.0, 6.68, 22.4], [-0.0, 2.23, 22.4], [2.23, 2.23, 23.97], [-0.0, 4.45, 23.97], [2.22, 6.68, 23.97], [-0.0, 0.0, 23.97], [-2.23, 4.46, 25.53], [2.22, 4.46, 25.54], [-0.01, 8.9, 27.11], [2.18, 6.69, 27.16], [0.0, 4.47, 27.11], [-2.19, 6.67, 27.16], [-0.0, 2.22, 28.58], [0.01, 2.23, 50.66], [-2.4, 2.41, 50.65], [-2.02, 6.49, 50.65], [2.23, 4.45, 49.1], [-2.23, 4.45, 49.0], [-4.33, 4.47, 47.42], [-0.12, 4.45, 47.42], [-0.0, 6.69, 46.15], [-0.0, 2.23, 46.15], [2.23, 2.36, 44.87], [2.23, 6.55, 44.87], [-2.22, 4.46, 43.27], [2.23, 4.46, 43.27], [0.14, 4.46, 41.66], [4.33, 4.46, 41.66], [-0.0, 2.23, 40.38], [-0.0, 6.69, 40.38], [-2.23, 2.36, 39.1], [-2.23, 6.55, 39.1], [2.23, 4.46, 37.5], [-2.22, 4.46, 37.5], [-4.31, 4.46, 35.89], [-0.13, 4.46, 35.89], [-0.0, 6.69, 34.61], [-0.0, 2.23, 34.61], [2.22, 2.41, 33.32], [2.23, 6.52, 33.32], [-2.22, 4.46, 31.9], [2.23, 4.46, 31.6], [-0.03, 4.51, 30.08], [0.04, 8.85, 30.08], [-0.0, 6.68, 28.65]], "relaxed_positions_A": [[-2.22, 4.45, 6.94], [4.44, 4.46, 8.31], [2.23, 6.5, 8.08], [0.01, 4.46, 8.31], [2.23, 2.4, 8.08], [0.0, 6.68, 9.83], [0.0, 2.23, 9.83], [2.23, 2.23, 11.37], [-0.0, 4.46, 11.39], [2.23, 6.68, 11.37], [-4.45, 4.46, 11.39], [-2.23, 4.46, 12.95], [2.23, 4.46, 12.95], [0.0, 0.0, 14.52], [-2.23, 2.23, 14.52], [0.0, 4.46, 14.52], [2.23, 2.23, 14.52], [0.0, 6.68, 16.1], [0.0, 2.23, 16.1], [2.23, 2.23, 17.67], [0.0, 4.46, 17.67], [2.23, 6.68, 17.67], [4.46, 4.46, 17.67], [-2.23, 4.46, 19.25], [2.23, 4.46, 19.25], [0.0, 0.0, 20.82], [-2.23, 2.23, 20.82], [0.0, 4.46, 20.82], [2.23, 2.23, 20.82], [0.0, 6.68, 22.4], [0.0, 2.23, 22.4], [2.23, 2.23, 23.98], [-0.0, 4.45, 23.97], [2.22, 6.69, 23.98], [0.0, 0.0, 23.97], [-2.23, 4.46, 25.54], [2.23, 4.46, 25.53], [-0.01, 8.9, 27.13], [2.2, 6.69, 27.16], [0.01, 4.46, 27.13], [-2.2, 6.68, 27.16], [0.0, 2.23, 28.59], [0.01, 2.23, 50.7], [-2.4, 2.41, 50.69], [-2.03, 6.49, 50.69], [2.23, 4.45, 49.14], [-2.23, 4.45, 49.04], [-4.33, 4.47, 47.46], [-0.12, 4.45, 47.47], [-0.0, 6.69, 46.19], [-0.0, 2.23, 46.19], [2.23, 2.37, 44.91], [2.23, 6.55, 44.91], [-2.22, 4.46, 43.31], [2.23, 4.46, 43.31], [0.14, 4.46, 41.7], [4.32, 4.46, 41.71], [-0.0, 2.23, 40.42], [-0.0, 6.69, 40.42], [-2.23, 2.37, 39.14], [-2.23, 6.55, 39.14], [2.23, 4.46, 37.54], [-2.22, 4.46, 37.54], [-4.32, 4.46, 35.93], [-0.13, 4.46, 35.94], [-0.0, 6.69, 34.65], [-0.0, 2.23, 34.65], [2.22, 2.41, 33.35], [2.23, 6.51, 33.35], [-2.23, 4.46, 31.93], [2.23, 4.46, 31.61], [-0.06, 4.51, 30.09], [0.06, 8.85, 30.09], [-0.0, 6.68, 28.66]], "largest_force_eV_per_A": 0.022}, "notes_on_the_results": {"known_limit": "Our DFT code often warns that a k-mesh, which is shifted off Γ, lacks the crystal's symmetry. For 107 bulk crystals with that warning, the HSE06 gaps were within 0.1 eV of VASP's. Its effect on the slabs is untested. ", "warnings": ["The slab of HfPdSn carries a field, by which its levels are put 0.16 eV higher at the interface than in its middle. The values are less sure for that.", "Alone, the slab of HfPdSn has states deep in its gap, as a face that isn't fully reconstructed does. Its bare levels, the dipole and the work may therefore be far from a real surface's, and so may the line-up where the crystals hardly bond.", "Cu₂CdGeTe₄'s bare levels, and so the dipole, are those of its partly filled plane, and may be far from a real surface's. So may the line-up, where the crystals hardly bond.", "The joined cell has next to no gap in r²SCAN, so the offsets depend on how the states there are filled.", "Alone, the slab of Cu₂CdGeTe₄ has rearranged, moving an atom of Cu by 1.2 Å. Its bare levels are that slab's, and the work is measured against it."]}, "run_times": ["structure search with the learned potential PET-MAD and D3 (74 atoms): 182 s on 16 vCPUs (Intel Xeon).", "r²SCAN+rVV10 potentials and edges of a bulk crystal in our DFT code, 2 runs (3 to 8 atoms): 7 to 12 s each on 16 vCPUs (AMD EPYC, Intel Xeon).", "HSE06 band edges of a bulk crystal in our DFT code, 2 runs (3 to 8 atoms): 8 to 37 s each on 16 vCPUs (AMD EPYC).", "r²SCAN+rVV10 relaxation of a slab in our DFT code, 3 runs (32 to 74 atoms): 84 to 634 s each on 16 vCPUs (Intel Xeon).", "r²SCAN+rVV10 single point of a slab in our DFT code, 3 runs (32 to 74 atoms): 40 to 225 s each on 16 vCPUs (Intel Xeon)."]}